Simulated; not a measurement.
{"formula": "Fr3H2F", "space_group": "Immm", "property": "orbital make-up of the electronic states", "method": {"name": "r²SCAN+rVV10, with Löwdin's projections of the states", "program": "our DFT code", "known_error": "In our tests on 61 crystals, our DFT code and VASP agreed within 0.05 eV on a centre and 1 point on a share nine times in ten, but another choice of orbitals often changes a share by 10 to 60% of itself, and typically moves a centre by 0.1 eV, or by 0.3 for an early metal's d and 0.7 for a metal's p."}, "notes": ["Our DFT code projects the states on free atoms' orbitals, made orthogonal by Löwdin's method, and our own script averages over energy, so counts and shares are approximate.", "A shell's centre is the mean energy of the middle 80% of its filled states, over all its element's atoms, and its marks are the means around their 10% and 90% points. Its count includes its share of the bonds, so a formally empty shell has one too.", "What a shell has below the lowest energy that is counted, as in the 2s bands of N, O and F, is left out, so its count can be short.", "Energies are from the valence-band top, and states are counted down to −12 eV. A shell may have gaps between its marks, so its centre is a mean and needn't be a level. Weight in a distant band can pull a mark far out, and the centre too.", "The shares of the highest filled and the lowest empty state are means over any states that are degenerate with them. Those within 0.3 eV can differ, since a flatter band nearby can outweigh that state.", "The values leave out spin–orbit coupling.", "The remaining notes are on the crystal's structure and ground state.", "Nearly all the compounds of Fr from which the hull is built are copies of like elements' compounds, so a missing competing phase is likelier than usual.", "The gap in r²SCAN+rVV10 is typically 20 to 30% too narrow, by our tests."], "caution": "Some of these results are doubtful; see the notes after them.", "structure": {"cell": {"a": 4.415, "b": 6.27, "c": 13.389}, "sites": [["Fr", "2a", 0, 0, 0], ["Fr", "4i", 0, 0, 0.3416], ["H", "4j", 0.5, 0, 0.1683], ["F", "2d", 0.5, 0, 0.5]], "relaxed_in": "r²SCAN+rVV10", "starting_structure": "a guess, made by putting other elements into another crystal's structure, with its cell estimated from like compounds, by learned potentials and a fit to DFT's volumes"}, "values": {"filled_shells": {"H 1s": {"electrons_per_atom": 1.6, "centre_eV": -0.61, "lower_mark_eV": -2.1, "upper_mark_eV": -0.2}, "F 2p": {"electrons_per_atom": 5.8, "centre_eV": -3.37, "lower_mark_eV": -4.2, "upper_mark_eV": -3.2}}, "shares_within_0.3_eV_of_the_valence_band_top_percent": {"H 1s": 83, "the rest": 17}, "shares_within_0.3_eV_of_the_conduction_band_bottom_percent": {"F 2p": 2, "H 1s": 2, "the rest": 97}, "shares_of_the_highest_filled_state_percent": {"H 1s": 90, "F 2p": 1, "the rest": 10}, "shares_of_the_lowest_empty_state_percent": {"F 2p": 3, "the rest": 97}}, "ground_state": {"method": "r²SCAN+rVV10", "program": "our DFT code", "energy_above_hull_meV_per_atom": 3, "magnetic_order": "none"}, "notes_on_the_results": {"notes": ["The rest of the states lies in shells that aren't named, such as most elements' outer s, or in no orbital, as between the atoms. At the conduction-band bottom it is so large that the named shells are a poor description. Most metals' empty p shells aren't projected on, so their neighbours' counts and shares take in part of that weight."]}, "run_times": {"this_property": ["Our DFT code, r²SCAN+rVV10 single point with density of states (6 atoms, 6×6×6 k-mesh, 13×13×13 k-mesh for the density of states): 28 s on 16 vCPUs (Intel Xeon)."]}}